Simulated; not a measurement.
{"material": "amorphous Si₄₁Ta₃₆Mg₂₃ oxynitride with 7% N", "family": "silicate, aluminate and oxynitride glasses", "design": {"Al": 0, "Mg": 23, "Sr": 0, "La": 0, "Y": 0, "Sc": 0, "Ta": 36, "Ti": 0, "nitrogen": 7}, "nominal_atomic_percent": {"Si": 14.22, "Ta": 12.48, "Mg": 7.97, "O": 60.75, "N": 4.57}, "method": "One small cell of this glass, which a learned potential quenched from the melt. r²SCAN in the DFT code relaxed the atoms without spin, in a cell whose volume the potential had set, and HSE06 was run on the result. A gap lies between a cell's highest filled and lowest empty levels at Γ, so tail and defect states count. The formation energy is from the elements' crystals and O₂ and N₂ molecules, with no correction. The quench is many orders of magnitude faster than any real melt's, and the glass has no hydrogen or pores, so a deposited film may be denser or lighter. This composition may crystallise, unmix or lose nitrogen when it is really melted.", "check_against_measurements": "None of these values has been checked against measurements.", "atoms_in_the_cell": {"Mg": 6, "N": 4, "O": 47, "Si": 11, "Ta": 10}, "shows_crystalline_order": false, "formation_energy_ev_per_atom": -2.757, "r2scan_gap_ev": 3.788, "hse06_gap_ev": 4.799, "relaxation": {"converged": true, "steps": 18, "energy_change_ev": -0.364, "largest_force_left_ev_per_angstrom": 0.039}, "structure_from_the_learned_potential": {"cubic_cell_side_angstrom": 10.294, "positions_angstrom": {"Mg": [[9.24, 6.052, 8.713], [3.89, 2.065, 2.437], [4.26, 3.025, 8.592], [5.235, 0.21, 0.269], [8.585, 4.909, 0.686], [1.645, 3.608, 0.159]], "N": [[3.74, 5.505, 2.132], [5.226, 0.959, 5.773], [9.154, 1.518, 9.999], [9.618, 4.97, 5.262]], "O": [[7.608, 9.679, 6.703], [7.874, 7.348, 8.052], [5.683, 1.579, 1.751], [0.956, 3.162, 6.594], [10.157, 3.568, 0.965], [8.262, 2.322, 2.207], [3.424, 0.37, 1.004], [2.699, 7.506, 8.092], [7.226, 6.5, 0.216], [8.515, 8.168, 1.917], [4.667, 3.413, 3.94], [5.122, 1.263, 8.864], [4.054, 8.756, 5.831], [8.817, 5.486, 2.588], [0.379, 0.968, 7.813], [7.526, 1.872, 7.894], [2.341, 5.499, 9.957], [5.699, 9.164, 8.396], [0.332, 1.136, 2.101], [5.278, 3.547, 6.975], [0.627, 5.728, 7.863], [9.82, 8.172, 6.487], [10.179, 7.738, 3.945], [2.713, 1.276, 6.668], [6.269, 8.779, 0.527], [7.03, 3.046, 0.024], [6.155, 7.055, 2.61], [5.343, 6.672, 7.499], [4.406, 4.003, 10.23], [1.523, 9.465, 5.306], [1.728, 6.888, 5.61], [9.216, 9.352, 8.781], [9.89, 6.46, 0.285], [6.516, 4.178, 2.292], [2.133, 4.441, 4.384], [7.553, 2.735, 4.821], [1.331, 8.431, 1.85], [4.626, 6.712, 10.086], [8.712, 4.176, 8.935], [4.304, 6.186, 4.807], [1.027, 10.22, 10.125], [2.233, 2.658, 8.855], [2.402, 3.279, 1.967], [2.969, 0.617, 3.525], [2.943, 5.192, 7.244], [1.148, 5.678, 2.407], [6.731, 5.237, 4.748]], "Si": [[10.085, 0.348, 9.18], [9.605, 2.098, 1.267], [1.561, 2.028, 7.541], [2.342, 4.685, 2.787], [8.628, 8.679, 7.42], [7.084, 7.672, 1.42], [2.111, 6.042, 8.42], [6.774, 2.726, 1.593], [0.642, 8.101, 5.3], [3.894, 5.419, 0.415], [8.158, 2.691, 9.153]], "Ta": [[3.807, 6.967, 6.461], [3.235, 0.093, 5.309], [6.087, 7.453, 9.092], [1.074, 4.914, 5.912], [5.312, 5.519, 3.334], [8.289, 4.43, 4.09], [5.72, 2.817, 5.378], [10.189, 7.056, 2.072], [6.175, 0.529, 7.456], [1.741, 10.213, 1.577]]}}, "structure_relaxed_by_dft": {"cubic_cell_side_angstrom": 10.294, "positions_angstrom": {"Mg": [[9.221, 5.946, 8.651], [3.795, 2.033, 2.468], [4.192, 2.938, 8.652], [5.183, 0.166, 0.431], [8.453, 4.808, 0.739], [1.339, 3.797, 0.253]], "N": [[3.809, 5.419, 2.095], [5.249, 1.0, 5.961], [9.112, 1.405, 9.973], [9.65, 5.193, 5.393]], "O": [[7.596, 9.687, 6.775], [7.905, 7.32, 8.018], [5.558, 1.645, 1.76], [1.059, 3.26, 6.527], [9.935, 3.418, 1.147], [8.136, 1.893, 2.238], [3.369, 0.251, 1.252], [2.772, 7.531, 8.093], [7.207, 6.458, 0.163], [8.524, 8.097, 1.849], [4.763, 3.531, 4.055], [5.097, 1.17, 9.001], [4.099, 8.773, 5.871], [8.866, 5.526, 2.647], [0.194, 1.184, 7.681], [7.449, 1.9, 7.939], [2.378, 5.496, 9.922], [5.641, 9.081, 8.377], [0.315, 0.897, 1.951], [5.24, 3.613, 7.048], [0.655, 5.81, 7.852], [9.763, 8.182, 6.271], [0.168, 7.814, 3.75], [2.726, 1.321, 6.969], [6.292, 8.761, 0.493], [7.154, 3.088, 0.16], [6.151, 6.962, 2.524], [5.365, 6.605, 7.457], [4.547, 4.053, 10.144], [1.552, 9.545, 5.341], [1.786, 6.978, 5.619], [9.369, 9.271, 8.643], [9.826, 6.272, 0.227], [6.689, 4.116, 2.436], [2.124, 4.515, 4.31], [7.584, 2.962, 4.986], [1.286, 8.256, 1.396], [4.612, 6.749, 10.064], [8.787, 4.09, 8.921], [4.301, 6.204, 4.779], [1.165, 0.002, 9.741], [2.05, 2.798, 8.969], [2.363, 3.247, 1.918], [3.23, 0.92, 3.929], [2.937, 5.245, 7.184], [1.181, 5.589, 2.175], [6.813, 5.555, 4.779]], "Si": [[10.045, 0.38, 8.999], [9.476, 1.895, 1.307], [1.485, 2.162, 7.606], [2.358, 4.657, 2.715], [8.649, 8.624, 7.334], [7.079, 7.627, 1.36], [2.145, 6.077, 8.402], [6.779, 2.652, 1.697], [0.701, 8.161, 5.21], [3.931, 5.4, 0.359], [8.15, 2.655, 9.199]], "Ta": [[3.829, 7.009, 6.449], [3.234, 0.174, 5.546], [6.086, 7.405, 9.041], [1.142, 5.01, 5.877], [5.307, 5.48, 3.368], [8.291, 4.634, 4.253], [5.748, 2.843, 5.512], [10.146, 6.96, 1.963], [6.177, 0.493, 7.574], [1.618, 10.037, 1.208]]}}, "run_times": ["a learned potential's quench at 7 K/ps in LAMMPS, 4 melts to a run, 4 runs (401 to 404 atoms): 2,762 to 2,803 s each on 4 vCPUs (AMD EPYC).", "a learned potential's quench of 6 small cells in LAMMPS (81 atoms): 350 s on 4 vCPUs (AMD EPYC).", "r²SCAN relaxation, 6 runs (77 to 82 atoms): 67 to 147 s each on 16 vCPUs (AMD EPYC, Intel Xeon).", "r²SCAN single point, 6 runs (77 to 82 atoms): 8 to 13 s each on 16 vCPUs (Intel Xeon).", "HSE06 single point, 6 runs (77 to 82 atoms): 22 to 29 s each on 16 vCPUs (Intel Xeon)."]}